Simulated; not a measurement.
{"formula": "LaCu2InSi", "space_group": "P4/nmm", "property": "plasma frequency and Fermi velocity", "method": {"name": "r²SCAN", "program": "The DFT code and BoltzTraP2 26.3.1", "known_error": "In our tests on 28 metals, its plasma frequencies missed the measured ones by 13% in the median and were mostly too high, most of all in the magnets Fe and FeSn, at 1.7 and 2.6 times the measured."}, "notes": ["BoltzTraP2 interpolated the bands from 702 irreducible k-points. The sums over the Fermi surface are at 300 K, without spin–orbit coupling. The plasma frequency is Drude's, unscreened. All electrons are taken to have one mean free path λ, which isn't calculated. Correlations that make electrons heavier are left out."], "structure": {"origin_choice": 2, "cell": {"a": 4.257, "c": 10.517}, "sites": [["La", "2c", 0.25, 0.25, 0.2225], ["Cu", "2a", 0.75, 0.25, 0], ["Cu", "2c", 0.25, 0.25, 0.6596], ["In", "2b", 0.75, 0.25, 0.5], ["Si", "2c", 0.25, 0.25, 0.8824]], "relaxed_in": "r²SCAN", "starting_structure": "a guess, made by putting other elements into another crystal's structure, and relaxing or resizing it with learned potentials"}, "values": {"plasma_frequency_eV": 4.98, "rms_fermi_velocity_1e5_m_per_s": 6.78, "resistivity_times_mean_free_path_1e-16_ohm_m2": 14.9, "lowest_plasma_frequency_eV": 4.37, "highest_plasma_frequency_eV": 5.25, "resistivity_times_mean_free_path_along_best_axis_1e-16_ohm_m2": 13.4, "resistivity_times_mean_free_path_along_worst_axis_1e-16_ohm_m2": 19.2}, "ground_state": {"method": "r²SCAN", "program": "dft", "energy_above_hull_meV_per_atom": 0, "magnetic_order": "none"}, "notes_on_the_results": {"notes": ["The plasma frequency is 5.25 eV in the ab plane and 4.37 along c, with a root mean square of 4.98. On their own k-mesh, these sums have 0.39 states per eV and atom at the Fermi level.", "The resistivity times λ is 13.4 × 10⁻¹⁶ Ω m² in the ab plane and 19.2 along c, with a harmonic mean of 14.9."]}, "run_times": {"this_property": ["r²SCAN single point with band energies (10 atoms, 256 k-points, bands at 50 k-points): 29 s on 4 vCPUs (AMD EPYC).", "r²SCAN single point with band energies, 6 runs (10 atoms, 256 k-points): from 12 s (bands at 126 k-points) to 25 s (bands at 702 k-points) on 16 vCPUs (AMD EPYC), summing to 1.7 min.", "BoltzTraP2, band interpolation and Boltzmann transport, 4 runs (10 atoms, 6 bands): from 7 s (276 irreducible k-points) to 10 s (702 irreducible k-points) on 4 vCPUs (Intel Xeon), summing to 34 s.", "Together these used 31 vCPU-minutes."]}}